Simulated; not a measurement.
{"property": "ideal biaxial strength", "host": "AlAs", "host_structure": "zinc-blende", "load": "biaxial tension in (1 1 0)", "series": ["Ideal strengths of zinc-blende AlAs", "The ideal strength of zinc-blende crystals in biaxial tension in (1 1 0)"], "definition": "The crystal is stretched equally along x and y, in (1 1 0), as in a strained film. It is free along the normal, and its atoms relax. The stress is the mean of xx and yy. The x axis is along [0 0 1]. The ideal strength is the first peak of the true stress against the engineering strain, along a path that keeps the cell's periodicity and the symmetry that the load leaves. It is an upper bound for a crystal with no defects, and real ones usually fail far below it.", "method": "r²SCAN, PBEsol and RPBE each relaxed the crystal and followed its own path, in VASP 6.6.1 (a patched build), in a cell of 2 atoms with 5,832 k-points and Gaussian smearing of 0.1 eV. All values are from plane waves to 600 eV and the PAW datasets Al and As_d. Stresses were corrected for the basis's Pulay stress. An optimiser of ours relaxed whatever the load's symmetry leaves free, until what was left should change the stress by about 1% or 0.02 GPa, though a point, even the peak, can be some 6% high where the crystal is about to give way. The highest point was then nudged, within that symmetry, and relaxed again more tightly. A fall of under 2% or 0.03 GPa isn't counted as a peak. The peak is the highest calculated point, so its strain can be off by half a step, and its stress can be about 2% low. HSE06 is a single point at r²SCAN's peak, on 125 k-points. Its stress is the slope of its energy along that path, with r²SCAN's change to the finer mesh added, so it only estimates its own peak. The runs had no spin, and at the highest stress a start from parallel moments found no lower state. r²SCAN's path was tested near its highest stress, and further back if it was unstable there. The test took the phonons by finite displacements (Phonopy), at the 16 wavevectors of a supercell of 32 atoms with 36 k-points, and long waves in every direction from the elastic constants under that stress. It misses instabilities at other wavevectors, and any that has healed by that strain. Wavevectors are in the conventional cell's reciprocal vectors. Gaps are those on the k-mesh. There is no spin–orbit coupling, zero-point motion or temperature.", "known_errors": "Values of this sort haven't been checked against measurements. In a sample of cases, a finer k-mesh with less smearing moved most peaks by under 1%, but several metals' by up to 7%. Where a curve pauses, the mesh can also decide whether that pause counts as the first peak, and so change the value severalfold. Single points in a second code, our DFT code, on the same structures gave most peak stresses within 2%, and all over 1 GPa within 6%. Where PBEsol's peak was estimated in the same way as HSE06's, as a test, it missed that functional's own by 1% at the median, but by over 10% in a few cases.", "peak_stress_GPa": {"r2SCAN": 14.2, "PBEsol": 13.5, "RPBE": 11.5, "HSE06": 14.3}, "agreement": "The methods span 2.8 GPa, or 21% of their mean size.", "strain_at_the_peak_percent": {"r2SCAN": 18.0, "PBEsol": 18.0, "RPBE": 16.0}, "how_the_path_ends": {"r2SCAN, PBEsol and RPBE": "The stress passes through a smooth peak."}, "earlier_instability": "In r²SCAN no tested phonon or long wave is clearly unstable at a strain of 14.0%, where the stress is 97% of its highest.", "peak_stress_over_modulus_under_this_load_r2SCAN": 0.088, "unstrained_crystal": {"space_group": "F-43m (216)", "conventional_cell_to_which_the_indices_refer": {"r2SCAN": {"a_ang": 5.675}, "PBEsol": {"a_ang": 5.675}, "RPBE": {"a_ang": 5.769}}, "modulus_under_this_load_from_the_elastic_constants_r2SCAN_GPa": 162, "the_same_from_a_parabola_through_the_path's_first_three_points_r2SCAN_GPa": 162, "structure_r2SCAN": {"cell_ang": [[2.838, -2.006, 2.006], [2.838, 2.006, 2.006], [0.0, 0.0, 4.013]], "atoms_ang": ["Al 0.000 0.000 0.000", "As 1.419 0.000 2.006"]}}, "path_r2SCAN": {"columns": ["strain_percent", "stress_GPa", "energy_meV_per_atom", "volume_change_percent", "strain_along_z_percent", "the_Al–As_bond_that_stretches_most_ang", "gap_eV"], "rows": ["0.0 | 0.0 | 0.0 | 0.0 | 0.0 | 2.457 | 1.81", "0.8 | 1.28 | 1.5 | 1.2 | -0.4 | 2.471 | 1.75", "2.0 | 3.12 | 9.2 | 3.0 | -1.0 | 2.494 | 1.67", "4.0 | 5.92 | 35.6 | 6.1 | -1.9 | 2.534 | 1.54", "6.0 | 8.34 | 77.5 | 9.5 | -2.5 | 2.578 | 1.27", "8.0 | 10.3 | 133.2 | 13.1 | -3.1 | 2.625 | 0.84", "10.0 | 11.9 | 200.2 | 16.8 | -3.5 | 2.675 | 0.45", "12.0 | 13.0 | 276.6 | 20.7 | -3.8 | 2.729 | 0.11", "14.0 | 13.8 | 360.0 | 24.7 | -4.1 | 2.784 | 0.0", "16.0 | 14.2 | 448.1 | 29.0 | -4.1 | 2.848 | 0.0", "18.0 | 14.2 | 539.0 | 33.2 | -4.3 | 2.913 | 0.0", "20.0 | 14.0 | 630.7 | 37.7 | -4.4 | 2.982 | 0.0", "22.0 | 13.5 | 721.2 | 42.3 | -4.4 | 3.058 | 0.0"]}, "tests_of_stability_r2SCAN": {"columns": ["strain_percent", "lowest_phonon", "stiffness_of_the_softest_long_wave_GPa"], "rows": ["14.0 | 2.52 THz at q = (0.5, 0.5, 0) | 12.6"]}, "path_PBEsol_strain_percent_and_stress_GPa": "0.0 0.01; 0.8 1.19; 2.0 2.87; 4.0 5.48; 6.0 7.74; 8.0 9.64; 10.0 11.1; 12.0 12.2; 14.0 13.0; 16.0 13.4; 18.0 13.5; 20.0 13.4; 22.0 13.0", "path_RPBE_strain_percent_and_stress_GPa": "0.0 0.0; 0.8 1.09; 2.0 2.64; 4.0 4.98; 6.0 6.97; 8.0 8.59; 10.0 9.82; 12.0 10.7; 14.0 11.3; 16.0 11.5; 18.0 11.5; 20.0 11.2", "at_the_highest_stress_r2SCAN": {"space_group": "Imm2 (44)", "stresses_xx_yy_zz_yz_xz_xy_GPa_tension_positive": [14.5, 14.0, 0.0, 0.0, 0.0, 0.0], "bonds_in_the_cell_with_their_lengths_unstrained_and_here_ang": ["2 Al–As: 2.46 to 2.91", "2 Al–As: 2.46 to 2.53"], "structure": {"cell_ang": [[3.348, -2.368, 1.92], [3.348, 2.368, 1.92], [0.0, 0.0, 3.84]], "atoms_ang": ["Al 0.012 0.000 0.000", "As 1.663 0.000 1.920"]}}, "gaps_there_on_HSE06's_mesh_eV": {"HSE06": 0.18, "r2SCAN": 0.16}, "run_times": ["r²SCAN relaxation of the crystal, in VASP (2 atoms): 198 s on 16 vCPUs (AMD EPYC).", "r²SCAN relaxations along the path, in VASP, 2 runs (2 atoms): 932 to 1,345 s each on 16 vCPUs (AMD EPYC, Intel Xeon).", "r²SCAN single point at the peak, and a trial of moments, in VASP (2 atoms): 658 s on 16 vCPUs (AMD EPYC).", "HSE06 single point at the peak, in VASP (2 atoms): 152 s on 32 vCPUs (Intel Xeon).", "r²SCAN single point at the peak, in VASP (2 atoms): 20 s on 16 vCPUs (AMD EPYC).", "r²SCAN phonons and stiffness of the unstrained crystal, in VASP (32 atoms): 2,181 s on 32 vCPUs (AMD EPYC).", "r²SCAN phonons and stiffness of the strained crystal, in VASP (32 atoms): 3,794 s on 32 vCPUs (AMD EPYC).", "PBEsol relaxation of the crystal, in VASP (2 atoms): 16 s on 16 vCPUs (AMD EPYC).", "PBEsol relaxations along the path, in VASP (2 atoms): 846 s on 16 vCPUs (AMD EPYC).", "RPBE relaxation of the crystal, in VASP (2 atoms): 34 s on 16 vCPUs (AMD EPYC).", "RPBE relaxations along the path, in VASP (2 atoms): 493 s on 16 vCPUs (AMD EPYC)."]}